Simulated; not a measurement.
{"formula": "K6EuI8", "space_group": "Fm-3m", "property": "effective masses", "method": {"name": "r²SCAN+rVV10 without spin–orbit coupling or phonons, as the bare bands' conductivity masses, averaged over each edge's carriers at 300 K", "program": "The DFT code and BoltzTraP2 26.3.1", "known_error": "We have no test on magnets or on bands as narrow as its holes', whose masses depend strongly on the functional, and whose real carriers often hop as small polarons."}, "notes": ["The distance to the next band is the least at one k-point, among the states within 0.1 eV of the edge.", "A density-of-states mass is that of one band with both spins which would hold as many carriers.", "Spin–orbit coupling on its heavy atoms can change the masses markedly.", "Spin–orbit coupling splits a degenerate valence top, and in our tests on nine cubic crystals made the holes' density-of-states mass 1.8 times lighter.", "The moments are held in their order, which a real crystal may have lost at 300 K. Another order, even of nearly the same energy, can halve or double a heavy mass.", "Values are capped at 50 mₑ. A heavier mass is only rough, and the interpolation's noise can make it far too light.", "r²SCAN+rVV10 puts europium's filled 4f states too high, so the holes here may be theirs where a real crystal's aren't.", "The remaining notes are on the crystal's structure and ground state.", "r²SCAN can make the volume of a compound of divalent Eu 5% too small.", "r²SCAN puts europium's filled 4f states too high, so the real gap may be much wider than r²SCAN's.", "With spin–orbit coupling a gap in r²SCAN+rVV10 is usually too narrow, so it needn't be nearer the real one than the gap without.", "r²SCAN+rVV10 can choose the wrong magnetic order, or give one to a crystal that really has none."], "caution": "Some of these results are doubtful; see the notes after them.", "structure": {"cell": {"a": 13.953}, "sites": [["K", "24d", 0, 0.25, 0.25], ["Eu", "4a", 0, 0, 0], ["I", "8c", 0.25, 0.25, 0.25], ["I", "24e", 0.2338, 0, 0]], "relaxed_in": "r²SCAN+rVV10", "starting_structure": "a guess, made by putting other elements into another crystal's structure, and relaxing or resizing it with learned potentials"}, "values": {"electron_mass_mₑ": 0.36, "electron_density_of_states_mass_mₑ": 0.24, "effective_density_of_conduction_states_at_300_K_per_cm3": 2.9e+18, "conduction_bottom_at": "Γ", "distance_to_the_next_conduction_band_of_its_spin_eV": 0.08, "distance_to_the_conduction_bottom_of_the_other_spin_eV": 0.05, "hole_mass_mₑ": "over 50", "hole_density_of_states_mass_mₑ": 36, "effective_density_of_valence_states_at_300_K_per_cm3": 5.4e+21, "valence_top_at": "Γ", "distance_to_the_next_valence_band_of_its_spin_eV": 0.0, "distance_to_the_valence_top_of_the_other_spin_eV": 2.98}, "ground_state": {"method": "r²SCAN+rVV10", "program": "dft", "energy_above_hull_meV_per_atom": 8, "magnetic_order": "ferromagnetic", "kind_of_order_is_decided_in_this_method": false}, "notes_on_the_results": {"notes": ["Holes, whose edge lies at Γ: 1500 mₑ in all directions. Their density-of-states mass, that of one band with both spins which would hold as many carriers as all their valleys do, is 36.0 mₑ. Three bands of one spin meet at the edge, to within 5 meV. The other spin's edge lies about 2.98 eV lower.", "The gap of these bands, 1.69 eV, is well under HSE06's, 3.62, so their edges may be other states than the real ones, or have other shapes.", "The interpolation failed our checks on a uniform k-mesh of 125 points, so these masses are from one of 216, with any finer points near the band edges.", "The remaining notes are on the crystal's structure and ground state.", "The magnetic order is undecided, since the lowest states are too close to rank with confidence. The spins lie 9.9 Å or more apart and hardly couple, so they would be paramagnetic at all but the lowest temperatures."]}, "run_times": {"this_property": ["r²SCAN+rVV10 single point with band energies, 14 runs (15 atoms, 4×4×4 k-mesh, spin-polarised): from 16 s (bands at 1 k-point) to 4.6 min (bands at 320 k-points) on 16 vCPUs, summing to 18 min.", "BoltzTraP2, band interpolation and Boltzmann transport, 2 runs (15 atoms, 15 bands): 9 s (59 irreducible k-points) and 11 s (149 irreducible k-points) on 4 vCPUs (AMD EPYC).", "Together these used 4.7 vCPU-hours."]}}